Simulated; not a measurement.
{"material": "amorphous As₅₀Ga₅Se₂₃.₄S₂₁.₆", "family": "chalcogenide glasses", "design": {"Ge": 0, "As": 50, "Sb": 0, "Si": 0, "Ga": 5, "chalcogens": {"Se": 52, "S": 48}}, "nominal_atomic_percent": {"As": 50, "Ga": 5, "Se": 23.4, "S": 21.6}, "method": "One small cell of this glass, which a learned potential quenched from the melt. r²SCAN-D3 in the DFT code relaxed the atoms without spin, in a cell whose volume the potential had set, and HSE06 was run on the result. A gap lies between a cell's highest filled and lowest empty levels at Γ. The gap without tail states leaves about four orbitals per hundred atoms out of each band. The formation energy is from the elements' crystals, with no correction. The quench is many orders of magnitude faster than any real melt's, and the glass has no hydrogen or pores, so a deposited film may be denser or lighter. This composition may crystallise or unmix when it is really melted. In tests r²SCAN-D3 lowered the potential's resting cells by 20 to 75 meV/atom, so the potential's structures are approximate.", "check_against_measurements": "None of these values has been checked against measurements.", "atoms_in_the_cell": {"As": 40, "Ga": 4, "S": 17, "Se": 18}, "shows_crystalline_order": false, "formation_energy_ev_per_atom": -0.064, "r2scan_gap_ev": 0.897, "r2scan_gap_without_tail_states_ev": 1.623, "hse06_gap_ev": 1.357, "hse06_gap_without_tail_states_ev": 2.1, "relaxation": {"converged": true, "steps": 13, "energy_change_ev": -2.225, "largest_force_left_ev_per_angstrom": 0.049}, "structure_from_the_learned_potential": {"cubic_cell_side_angstrom": 12.962, "positions_angstrom": {"As": [[10.397, 4.706, 7.323], [2.698, 9.811, 4.109], [4.897, 11.974, 9.186], [2.12, 1.794, 6.363], [8.326, 9.591, 5.842], [3.155, 11.296, 2.148], [1.937, 1.294, 2.898], [9.906, 0.544, 4.958], [8.243, 3.427, 4.271], [12.602, 6.29, 12.717], [6.598, 10.036, 11.707], [5.408, 1.851, 7.246], [6.868, 12.108, 0.145], [7.735, 0.446, 11.178], [10.567, 6.689, 5.721], [2.839, 8.215, 10.029], [2.062, 6.268, 0.425], [4.76, 4.279, 6.984], [7.836, 5.782, 3.563], [7.412, 5.488, 1.143], [7.36, 3.01, 0.98], [8.617, 8.657, 12.278], [7.68, 2.392, 8.069], [5.737, 3.223, 4.092], [3.716, 11.243, 11.315], [12.584, 8.822, 12.828], [4.051, 0.104, 3.674], [1.324, 10.231, 7.657], [7.334, 11.412, 9.768], [2.39, 6.13, 8.68], [10.08, 10.875, 7.071], [3.618, 9.291, 7.912], [0.234, 2.446, 7.891], [8.036, 4.339, 6.589], [10.182, 0.586, 11.68], [6.117, 10.256, 2.91], [1.743, 12.462, 8.729], [6.816, 11.454, 5.028], [12.477, 6.009, 2.886], [9.342, 10.185, 1.171]], "Ga": [[11.138, 3.463, 0.956], [12.564, 3.681, 10.766], [9.099, 7.968, 8.83], [8.769, 4.352, 11.056]], "S": [[1.459, 2.905, 9.744], [8.027, 9.034, 2.656], [0.638, 1.313, 4.736], [6.827, 3.32, 11.774], [7.295, 8.962, 7.727], [1.137, 12.311, 2.045], [5.595, 5.478, 3.917], [11.322, 3.117, 6.156], [10.114, 1.371, 0.799], [0.174, 3.391, 12.921], [5.317, 2.688, 1.893], [11.556, 3.972, 3.122], [1.718, 5.513, 2.539], [4.309, 4.978, 9.089], [12.733, 6.502, 5.116], [10.982, 8.043, 7.468], [1.687, 12.219, 10.977]], "Se": [[12.449, 0.203, 8.393], [0.615, 9.028, 9.609], [12.348, 6.021, 10.357], [4.778, 8.59, 3.997], [2.594, 4.081, 5.871], [11.124, 11.41, 5.026], [3.088, 7.3, 6.675], [9.681, 5.391, 0.146], [10.048, 9.394, 10.557], [8.082, 12.834, 3.53], [8.803, 0.247, 7.131], [8.038, 5.894, 9.4], [1.846, 8.647, 0.805], [4.61, 12.962, 12.76], [10.379, 2.664, 10.208], [11.33, 9.052, 1.911], [3.274, 11.708, 5.491], [4.672, 1.385, 9.495]]}}, "structure_relaxed_by_dft": {"cubic_cell_side_angstrom": 12.962, "positions_angstrom": {"As": [[10.456, 4.621, 7.42], [2.53, 9.79, 3.809], [5.033, 12.005, 9.181], [2.128, 1.662, 6.011], [7.97, 9.117, 5.829], [3.136, 11.285, 1.914], [1.946, 1.269, 2.591], [9.943, 0.356, 5.24], [8.436, 3.298, 4.071], [12.601, 6.488, 12.911], [6.485, 10.288, 12.086], [5.403, 1.734, 7.132], [6.839, 12.515, 0.252], [7.811, 0.508, 11.131], [10.698, 6.617, 5.807], [3.096, 7.984, 9.921], [2.068, 6.406, 0.536], [4.796, 4.193, 6.936], [8.312, 5.726, 3.508], [7.547, 5.603, 1.205], [7.198, 3.152, 0.957], [8.471, 8.841, 12.48], [7.681, 2.345, 7.902], [5.89, 3.399, 4.04], [3.749, 11.431, 11.269], [12.5, 8.988, 12.891], [3.971, 0.084, 3.598], [1.379, 10.078, 7.727], [7.357, 11.294, 9.989], [2.429, 6.114, 8.385], [9.84, 10.231, 6.942], [3.765, 9.255, 7.821], [0.215, 2.117, 7.65], [8.21, 4.204, 6.397], [10.256, 0.663, 11.841], [6.09, 10.515, 3.046], [1.781, 12.401, 8.616], [6.649, 11.251, 5.378], [12.567, 6.168, 3.025], [9.302, 10.351, 1.27]], "Ga": [[11.142, 3.448, 1.032], [12.452, 3.69, 10.89], [8.997, 7.884, 9.044], [8.624, 4.326, 11.119]], "S": [[1.115, 3.09, 9.347], [7.876, 9.155, 2.61], [0.59, 1.371, 4.415], [6.609, 3.483, 11.772], [7.141, 8.625, 7.867], [1.138, 12.343, 1.637], [6.035, 5.661, 3.879], [11.814, 3.249, 6.266], [10.01, 1.453, 0.978], [0.159, 3.224, 0.004], [5.166, 2.924, 1.953], [11.395, 4.213, 3.182], [1.763, 5.579, 2.63], [4.178, 4.766, 9.015], [12.866, 6.491, 5.299], [10.902, 8.205, 7.528], [1.716, 12.391, 10.852]], "Se": [[12.392, 12.945, 8.349], [0.886, 8.931, 9.757], [12.431, 6.055, 10.581], [4.648, 8.645, 3.603], [2.672, 3.982, 5.714], [11.071, 11.157, 5.124], [3.354, 7.292, 6.466], [9.71, 5.33, 0.065], [9.965, 9.352, 10.675], [7.917, 12.844, 4.054], [9.056, 0.372, 7.522], [7.964, 5.792, 9.401], [1.838, 8.827, 0.687], [4.544, 0.266, 12.737], [10.308, 2.643, 10.321], [11.188, 9.015, 2.01], [3.047, 11.636, 5.321], [4.814, 1.414, 9.432]]}}, "run_times": ["a learned potential's quench at 0.5 K/ps in LAMMPS, 4 melts to a run, 4 runs (400 to 401 atoms): 10,432 to 10,639 s each on 4 vCPUs (AMD EPYC).", "a learned potential's quench of 6 small cells in LAMMPS (80 atoms): 323 s on 4 vCPUs (AMD EPYC).", "r²SCAN-D3 relaxation, 6 runs (79 to 80 atoms): 113 to 372 s each on 16 vCPUs (AMD EPYC, Intel Xeon).", "r²SCAN-D3 single point, 6 runs (79 to 80 atoms): 8 to 22 s each on 16 vCPUs (AMD EPYC).", "HSE06 single point, 6 runs (79 to 80 atoms): 31 to 44 s each on 16 vCPUs (AMD EPYC)."]}